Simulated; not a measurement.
{"formula": "Rb8CrZr6Br20", "space_group": "Fm-3m", "property": "magnetic ground state among collinear orders", "method": {"name": "r²SCAN+rVV10", "program": "dft", "known_error": "On insulators without a U in our tests, it told rightly whether a magnet has a net moment or is an antiferromagnet in 124 of 135, missed measured ordered moments by 0.4 μB on average, and gave an order to 9 of 22 that really have none. Its competing phases and elements may have used any of our builds. Put on one zero, their energies agreed within 0.13 meV per atom in nine of ten, but about one magnetic run in fifty ended in another state."}, "caution": "Some of these results are doubtful; see the notes after them.", "values": {"magnetic_order": "none", "kind_of_order_is_decided_in_this_method": true, "net_moment_μB_per_formula_unit": 0.0}, "structure": {"cell": {"a": 16.629}, "sites": [["Rb", "32f", 0.3602, 0.3602, 0.3602], ["Cr", "4a", 0, 0, 0], ["Zr", "24e", 0.1472, 0, 0], ["Br", "8c", 0.25, 0.25, 0.25], ["Br", "24e", 0.3202, 0, 0], ["Br", "48h", 0, 0.1655, 0.1655]], "relaxed_in": "r²SCAN+rVV10", "starting_structure": "a guess, made by putting other elements into another crystal's structure, and relaxing or resizing it with learned potentials"}, "ground_state": {"method": "r²SCAN+rVV10", "program": "dft", "energy_above_hull_meV_per_atom": 0}, "notes_on_the_results": {"notes": ["No lower state came from starting with parallel or opposed spins.", "At its size, the gap in r²SCAN+rVV10 is typically 20 to 40% too narrow, by our tests, and can be under half the real one."]}}